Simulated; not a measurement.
{"series": "Reactions of RuO4 in the gas: addition at Ru–O", "what_changes": "the other molecule", "about": "These values are gathered from the members' own records, and the series may have further members that aren't given here. A pair of members is compared in the methods that have both. The methods disagree on it if two put it in opposite orders, each by more than any stated margin, and it's otherwise too close to tell if one is within that margin. Signs are counted likewise. A percentage is null where the mean size is within the margin. Agreement between methods doesn't show that they're right.", "quantities": [{"quantity": "the reaction's enthalpy at 298 K, in kJ/mol", "methods_and_checks": ["Single points in def2-TZVPD in PySCF, on ωB97X-D3(BJ) structures (or in a few cases ωB97X-V's) that the learned potential OrbMol-v2 proposed, with harmonic thermal terms. Each is one reaction of free molecules in the gas, which was listed by rule, and the pair may react faster in another way. Against measurements on small molecules, ωB97M-V missed three of our five marks. Its reaction enthalpies are off by 7 kJ/mol on average (8%) in 27 cases with no transition metal, which passed, and by 20 (24%) in 14 with one, which missed. Its 16 rates of abstraction are off threefold on average, which passed. Its 12 other rates are off twentyfold, and their changes between like cases by 106%, which missed. The worst are its only two of transition metals: Ti(NMe2)4 with NH3 is ten million times too slow, for no known reason, and Fe(CO)4 with H2, which changes spin, 20,000 times too fast. Its 20 activation energies are off by 7 kJ/mol (42%), which missed. In that order CCSD(T), which lacks that Ti case, is off by 6%, 16%, elevenfold, eightfold and 21%. Four more cases have no calculated rate. Nearly all the rates are of silanes and germanes, and none is of Mo, W, Ru, Rh or Ir, nor of an exchange between centres, a silylation, an addition to an oxo or a transfer of O."], "members": [{"member": "RuO4 + BH3 → RuH(O)3(BH2O)", "note": "Its own record has doubts.", "ωB97M-V": -86.0, "PW6B95-D3(BJ)": -84.0, "PBE0-D3(BJ)": -83.0, "r²SCAN-D4": -73.4}, {"member": "RuO4 + CH3OH → RuO3(CH3O)(OH)", "note": "Its own record has doubts.", "ωB97M-V": 91.7, "PW6B95-D3(BJ)": 83.4, "PBE0-D3(BJ)": 82.8, "r²SCAN-D4": 61.8}, {"member": "RuO4 + H2 → RuH(O)3(OH)", "note": "Its own record has doubts.", "ωB97M-V": 36.6, "PW6B95-D3(BJ)": 47.3, "PBE0-D3(BJ)": 42.3, "r²SCAN-D4": 63.2}, {"member": "RuO4 + H2O → RuO3(OH)2", "note": "Its own record has doubts.", "ωB97M-V": 104.1, "PW6B95-D3(BJ)": 100.5, "PBE0-D3(BJ)": 99.8, "r²SCAN-D4": 83.8}, {"member": "RuO4 + H2S → RuO3(OH)(SH)", "note": "Its own record has doubts.", "ωB97M-V": 56.7, "PW6B95-D3(BJ)": 48.1, "PBE0-D3(BJ)": 47.7, "r²SCAN-D4": 48.4}, {"member": "RuO4 + HF → RuO3(OH)F", "note": "Its own record has doubts.", "ωB97M-V": 84.9, "PW6B95-D3(BJ)": 86.5, "PBE0-D3(BJ)": 87.1, "r²SCAN-D4": 68.1}, {"member": "RuO4 + HI → RuO3(OH)I", "note": "Its own record has doubts.", "ωB97M-V": 68.4, "PW6B95-D3(BJ)": 53.1, "PBE0-D3(BJ)": 55.7, "r²SCAN-D4": 55.8}, {"member": "RuO4 + N2H4 → RuO3(NH2NH)(OH)", "note": "Its own record has doubts.", "ωB97M-V": 9.0, "PW6B95-D3(BJ)": -8.4, "PBE0-D3(BJ)": -4.9, "r²SCAN-D4": -14.0}, {"member": "RuO4 + NH3 → RuO3(NH2)(OH)", "note": "Its own record has doubts.", "ωB97M-V": 95.9, "PW6B95-D3(BJ)": 94.5, "PBE0-D3(BJ)": 92.9, "r²SCAN-D4": 89.2}, {"member": "RuO4 + SiCl(CH3)3 → RuO3(Si(CH3)3(O))Cl", "note": "Its own record has doubts.", "ωB97M-V": 91.9, "PW6B95-D3(BJ)": 78.4, "PBE0-D3(BJ)": 84.4, "r²SCAN-D4": 72.2}, {"member": "RuO4 + SiH3N(CH3)2 → RuO3(N(CH3)2)(SiH3O) (RuO3(N(CH3)2)(SiH3O) as a triplet)", "note": "Its own record has doubts.", "ωB97M-V": -61.5, "PW6B95-D3(BJ)": -52.4, "PBE0-D3(BJ)": -48.1, "r²SCAN-D4": -28.5}, {"member": "RuO4 + SiH4 → RuH(O)3(SiH3O)", "note": "Its own record has doubts.", "ωB97M-V": 6.3, "PW6B95-D3(BJ)": 11.8, "PBE0-D3(BJ)": 16.0, "r²SCAN-D4": 23.1}], "agreement": {"margin": 4.0, "all methods": {"on_each_member's_sign": {"agree": 11, "disagree": 1}, "on_each_pair's_order": {"agree": 57, "disagree": 6, "too_close_to_tell": 3}}, "PW6B95-D3(BJ) against ωB97M-V": {"on_each_member's_sign": {"agree": 11, "disagree": 1}, "on_each_pair's_order": {"agree": 60, "disagree": 1, "too_close_to_tell": 5}, "mean_difference": -3.27, "mean_absolute_difference_as_percent_of_the_mean_size": 12.2, "mean_absolute_difference_in_changes_between_members_as_percent_of_their_mean_size": 16.0}, "PBE0-D3(BJ) against ωB97M-V": {"on_each_member's_sign": {"agree": 11, "disagree": 1}, "on_each_pair's_order": {"agree": 61, "disagree": 1, "too_close_to_tell": 4}, "mean_difference": -2.11, "mean_absolute_difference_as_percent_of_the_mean_size": 11.8, "mean_absolute_difference_in_changes_between_members_as_percent_of_their_mean_size": 14.9}, "r²SCAN-D4 against ωB97M-V": {"on_each_member's_sign": {"agree": 11, "disagree": 1}, "on_each_pair's_order": {"agree": 58, "disagree": 4, "too_close_to_tell": 4}, "mean_difference": -4.03, "mean_absolute_difference_as_percent_of_the_mean_size": 28.5, "mean_absolute_difference_in_changes_between_members_as_percent_of_their_mean_size": 34.1}}}, {"quantity": "the enthalpy of the fastest path's highest saddle over the free reactants at 298 K, in kJ/mol", "methods_and_checks": ["Single points in def2-TZVPD in PySCF, on ωB97X-D3(BJ) structures (or in a few cases ωB97X-V's) that the learned potential OrbMol-v2 proposed, with harmonic thermal terms. Each is one reaction of free molecules in the gas, which was listed by rule, and the pair may react faster in another way. Against measurements on small molecules, ωB97M-V missed three of our five marks. Its reaction enthalpies are off by 7 kJ/mol on average (8%) in 27 cases with no transition metal, which passed, and by 20 (24%) in 14 with one, which missed. Its 16 rates of abstraction are off threefold on average, which passed. Its 12 other rates are off twentyfold, and their changes between like cases by 106%, which missed. The worst are its only two of transition metals: Ti(NMe2)4 with NH3 is ten million times too slow, for no known reason, and Fe(CO)4 with H2, which changes spin, 20,000 times too fast. Its 20 activation energies are off by 7 kJ/mol (42%), which missed. In that order CCSD(T), which lacks that Ti case, is off by 6%, 16%, elevenfold, eightfold and 21%. Four more cases have no calculated rate. Nearly all the rates are of silanes and germanes, and none is of Mo, W, Ru, Rh or Ir, nor of an exchange between centres, a silylation, an addition to an oxo or a transfer of O."], "members": [{"member": "RuO4 + CH3OH → RuO3(CH3O)(OH)", "note": "Its own record has doubts.", "ωB97M-V": 116.1, "PW6B95-D3(BJ)": 111.2, "PBE0-D3(BJ)": 105.2, "r²SCAN-D4": 86.3}, {"member": "RuO4 + H2 → RuH(O)3(OH)", "note": "Its own record has doubts.", "ωB97M-V": 243.2, "PW6B95-D3(BJ)": 239.6, "PBE0-D3(BJ)": 228.0, "r²SCAN-D4": 226.6}, {"member": "RuO4 + H2O → RuO3(OH)2", "note": "Its own record has doubts.", "ωB97M-V": 130.9, "PW6B95-D3(BJ)": 128.9, "PBE0-D3(BJ)": 123.0, "r²SCAN-D4": 106.8}, {"member": "RuO4 + HBr → RuO3(OH)Br", "note": "Its own record has doubts.", "ωB97M-V": 88.0, "PW6B95-D3(BJ)": 74.3, "PBE0-D3(BJ)": 66.3, "r²SCAN-D4": 53.7}, {"member": "RuO4 + HCOOH → RuO3(HCOO)(OH)", "note": "Its own record has doubts.", "ωB97M-V": 103.6, "PW6B95-D3(BJ)": 106.7, "PBE0-D3(BJ)": 106.3, "r²SCAN-D4": 100.7}, {"member": "RuO4 + HF → RuO3(OH)F", "note": "Its own record has doubts.", "ωB97M-V": 102.0, "PW6B95-D3(BJ)": 103.5, "PBE0-D3(BJ)": 100.5, "r²SCAN-D4": 82.1}, {"member": "RuO4 + SiCl(CH3)3 → RuO3(Si(CH3)3(O))Cl", "note": "Its own record has doubts.", "ωB97M-V": 140.8, "PW6B95-D3(BJ)": 131.1, "PBE0-D3(BJ)": 136.0, "r²SCAN-D4": 126.0}, {"member": "RuO4 + SiH2Cl2 → RuO3(SiH2ClO)Cl", "note": "Its own record has doubts.", "ωB97M-V": 116.1, "PW6B95-D3(BJ)": 105.2, "PBE0-D3(BJ)": 108.0, "r²SCAN-D4": 98.5}], "agreement": {"margin": 4.0, "all methods": {"on_each_member's_sign": {"agree": 8, "disagree": 0}, "on_each_pair's_order": {"agree": 22, "disagree": 2, "too_close_to_tell": 4}}, "PW6B95-D3(BJ) against ωB97M-V": {"on_each_member's_sign": {"agree": 8, "disagree": 0}, "on_each_pair's_order": {"agree": 23, "disagree": 0, "too_close_to_tell": 5}, "mean_difference": -5.02, "mean_absolute_difference_as_percent_of_the_mean_size": 4.7, "mean_absolute_difference_in_changes_between_members_as_percent_of_their_mean_size": 15.0}, "PBE0-D3(BJ) against ωB97M-V": {"on_each_member's_sign": {"agree": 8, "disagree": 0}, "on_each_pair's_order": {"agree": 24, "disagree": 0, "too_close_to_tell": 4}, "mean_difference": -8.42, "mean_absolute_difference_as_percent_of_the_mean_size": 7.0, "mean_absolute_difference_in_changes_between_members_as_percent_of_their_mean_size": 18.9}, "r²SCAN-D4 against ωB97M-V": {"on_each_member's_sign": {"agree": 8, "disagree": 0}, "on_each_pair's_order": {"agree": 24, "disagree": 1, "too_close_to_tell": 3}, "mean_difference": -20.0, "mean_absolute_difference_as_percent_of_the_mean_size": 15.4, "mean_absolute_difference_in_changes_between_members_as_percent_of_their_mean_size": 23.5}}}]}